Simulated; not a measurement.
{"series": "Reactions of WOCl4 in the gas: insertion at W–Cl", "what_changes": "the other molecule", "about": "These values are gathered from the members' own records, and the series may have further members that aren't given here. A pair of members is compared in the methods that have both. The methods disagree on it if two put it in opposite orders, each by more than any stated margin, and it's otherwise too close to tell if one is within that margin. Signs are counted likewise. A percentage is null where the mean size is within the margin. Agreement between methods doesn't show that they're right.", "quantities": [{"quantity": "the reaction's enthalpy at 298 K, in kJ/mol", "methods_and_checks": ["Single points in def2-TZVPD in PySCF, on ωB97X-D3(BJ) structures (or in a few cases ωB97X-V's) that the learned potential OrbMol-v2 proposed, with harmonic thermal terms. Each is one reaction of free molecules in the gas, which was listed by rule, and the pair may react faster in another way. Against measurements on small molecules, ωB97M-V missed three of our five marks. Its reaction enthalpies are off by 7 kJ/mol on average (8%) in 27 cases with no transition metal, which passed, and by 20 (24%) in 14 with one, which missed. Its 16 rates of abstraction are off threefold on average, which passed. Its 12 other rates are off twentyfold, and their changes between like cases by 106%, which missed. The worst are its only two of transition metals: Ti(NMe2)4 with NH3 is ten million times too slow, for no known reason, and Fe(CO)4 with H2, which changes spin, 20,000 times too fast. Its 20 activation energies are off by 7 kJ/mol (42%), which missed. In that order CCSD(T), which lacks that Ti case, is off by 6%, 16%, elevenfold, eightfold and 21%. Four more cases have no calculated rate. Nearly all the rates are of silanes and germanes, and none is of Mo, W, Ru, Rh or Ir, nor of an exchange between centres, a silylation, an addition to an oxo or a transfer of O."], "members": [{"member": "WOCl4 + GeH2 → WO(GeH2Cl)Cl3", "note": "Its own record has doubts.", "ωB97M-V": -175.3, "PW6B95-D3(BJ)": -175.2, "PBE0-D3(BJ)": -185.6, "r²SCAN-D4": -178.8}, {"member": "WOCl4 + SiCl2 → WO(SiCl3)Cl3", "note": "Its own record has doubts.", "ωB97M-V": -159.8, "PW6B95-D3(BJ)": -161.1, "PBE0-D3(BJ)": -174.0, "r²SCAN-D4": -163.7}, {"member": "WOCl4 + SiF2 → WO(SiClF2)Cl3", "note": "Its own record has doubts.", "ωB97M-V": -156.1, "PW6B95-D3(BJ)": -158.6, "PBE0-D3(BJ)": -171.7, "r²SCAN-D4": -169.8}, {"member": "WOCl4 + SiH2 → WO(SiH2Cl)Cl3", "note": "Its own record has doubts.", "ωB97M-V": -252.4, "PW6B95-D3(BJ)": -255.9, "PBE0-D3(BJ)": -265.4, "r²SCAN-D4": -257.5}, {"member": "WOCl4 + SiHCl → WO(SiHCl2)Cl3", "note": "Its own record has doubts.", "ωB97M-V": -217.8, "PW6B95-D3(BJ)": -219.6, "PBE0-D3(BJ)": -231.0, "r²SCAN-D4": -222.3}], "agreement": {"margin": 4.0, "all methods": {"on_each_member's_sign": {"agree": 5, "disagree": 0}, "on_each_pair's_order": {"agree": 9, "disagree": 0, "too_close_to_tell": 1}}, "PW6B95-D3(BJ) against ωB97M-V": {"on_each_member's_sign": {"agree": 5, "disagree": 0}, "on_each_pair's_order": {"agree": 9, "disagree": 0, "too_close_to_tell": 1}, "mean_difference": -1.8, "mean_absolute_difference_as_percent_of_the_mean_size": 1.0, "mean_absolute_difference_in_changes_between_members_as_percent_of_their_mean_size": 3.4}, "PBE0-D3(BJ) against ωB97M-V": {"on_each_member's_sign": {"agree": 5, "disagree": 0}, "on_each_pair's_order": {"agree": 9, "disagree": 0, "too_close_to_tell": 1}, "mean_difference": -13.3, "mean_absolute_difference_as_percent_of_the_mean_size": 6.9, "mean_absolute_difference_in_changes_between_members_as_percent_of_their_mean_size": 4.7}, "r²SCAN-D4 against ωB97M-V": {"on_each_member's_sign": {"agree": 5, "disagree": 0}, "on_each_pair's_order": {"agree": 9, "disagree": 0, "too_close_to_tell": 1}, "mean_difference": -6.14, "mean_absolute_difference_as_percent_of_the_mean_size": 3.2, "mean_absolute_difference_in_changes_between_members_as_percent_of_their_mean_size": 8.6}}}]}